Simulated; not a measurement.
{"material": "Fd-3m ZrW₂(110) on Pnma NdRhO₃(100)", "family": "metals on semiconductors and insulators", "design": {"substrate": "NdRhO3", "film": "ZrW2", "fit": 1}, "method": "One abrupt interface between two stoichiometric slabs in vacuum, at 0 K, with the film strained to the substrate. Indices are on the axes of each space group's standard setting. Each crystal was relaxed beforehand in r²SCAN+rVV10 in VASP. The learned potential PET-MAD ranked its faces and endings, and with D3 chose the arrangement, and but for magnetic metals and some other magnets set the film's thinning and inner displacements and each slab's far face, which DFT holds as they are. r²SCAN+rVV10 in our DFT code (PAW, 480 eV, dipole correction) relaxed up to 6 Å on each side of the interface, and the same atoms of each slab alone, for up to three pairs of endings. The values are those of the pair with the highest work of separation less the cost of its two cuts, which is the potential's less what the bare slabs gain in DFT. Band edges are those of the unstrained bulk crystals in HSE06, plus any spin–orbit shift from r²SCAN in VASP, lined up by the atoms' potentials in each slab's middle, and followed to the interface along any field there.", "check_against_measurements": {"summary": "The barriers were compared with published measurements on 249 pairs, whatever face was measured and with a pair's two barriers related by its measured gap, and were 0.45 eV off for electrons and 0.53 for holes (root mean square), with the largest misses on wide gaps. Their differences between two substrates under one metal beat predicting none, though for electrons only narrowly without the gaps of over 5 eV, but those between two metals on one substrate didn't: they were 0.44 eV off against 0.38, though 70% of those measured at 0.2 eV or more had the right sign. The works were compared with those of 62 pairs, mostly from liquid drops on ceramics or glass and then raised by 28% (the median by which the solid metals' calculated surface energies exceed their liquids' measured surface tensions), and were 0.76 J/m² too high on average, most of all on nitrides, SiC and diamond, and their differences were worse than predicting none (1.04 against 0.54 J/m²). The dipole is unchecked. Where two metals' barriers were calculated to differ by 0.65 eV or more, the measured difference was typically a third of that, so a ranking of metals is the calculation's, and may not hold in real contacts. The 25 electron barriers that were calculated at 0.6 eV or less, with 1.5 eV or more for holes, were 0.5 eV too low on average. About a fifth of the library was added after this comparison: most of its magnets, ordered alloys and semimetals, every crystal of over 24 atoms, and those with Pr, Nd or a noble gas. Eleven electron barriers with those metals, seven of them Cr's, were then 0.77 eV off, or 0.43 without Cr on BN, which was 2.2 eV too low. Three more were stopped unfinished.", "properties": {"electron barrier": {"bar": "missed, with an error in a change of substrate of 0.63 eV, against a bar of 0.40 and 1.31 for predicting no change", "least_change_taken_as_resolved": "0.65 eV"}, "hole barrier": {"bar": "missed, with an error in a change of substrate of 0.80 eV, against a bar of 0.40 and 1.71 for predicting no change", "least_change_taken_as_resolved": "0.8 eV"}}, "failed": {"a barrier's change between two metals on one substrate": "an error of 0.44 eV, against a bar of 0.40 and 0.38 for predicting no change", "work of separation": "an error in a change of 1.04 J/m², against a bar of 0.45 and 0.54 for predicting no change"}}, "known_limit": "Against measurements of liquid metals on crystals with a gap, this method's works of separation did worse than predicting no change. They are those of ideal, clean faces, and can be many times the measured ones, above all on diamond, SiC and nitrides.", "warnings": ["The 4f electrons of Nd are held in the core, as for a trivalent atom, by pslibrary's PAW files with an added f projector that was set by agreement with VASP.", "In real NdRhO₃, 4f levels can lie inside this gap, which may then be narrower, and neither code has them.", "Nothing tests how far the two crystals would react in time, or whether this interface could be grown. Other faces, endings or oxygen contents can give very different values."], "caution": "Some of these results are doubtful; see the notes after them.", "substrate": {"formula": "NdRhO3", "space_group": "Pnma", "lattice_lengths_A": [5.823, 7.769, 5.342], "face": "(100)", "cells_in_the_ending": 1, "outer_planes_before_relaxing": "O, O at 0.6 Å, NdO at 1.4 Å, Rh₂O at 1.8 Å (the cut goes through a plane of O₂, and leaves it partly filled, with O)", "on_the_relaxed_bare_face": "each element's outermost atom lies at a depth of 0.0 Å for O, 0.7 Å for Nd and 1.1 Å for Rh", "hse06_gap_eV": 2.26, "r2scan_rvv10_gap_without_spin_orbit_coupling_eV": 0.92, "spin_orbit_coupling_included": true, "bare_ionisation_energy_eV": 6.36, "bare_electron_affinity_eV": 4.1}, "film": {"formula": "ZrW2", "space_group": "Fd-3m", "lattice_lengths_A": [7.607, 7.607, 7.607], "face": "(110)", "cells_in_the_ending": 1, "outer_planes_before_relaxing": "W₂, Zr₂W₂ at 1.3 Å, W₂ at 2.7 Å", "on_the_relaxed_bare_face": "each element's outermost atom lies at a depth of 0.0 Å for W and 1.2 Å for Zr", "note": "The lattice lengths are the unstrained crystal's, and the bare levels the strained film's.", "bare_work_function_eV": 3.76}, "fit": "1 cell of ZrW₂(110) on 1 of NdRhO₃(100), with [1-10] along [001], in 41.5 Å² and 110 atoms; the film is strained by +2.1% and −0.7% in the plane and −0.6% along its normal", "values": {"electron_barrier_eV": 1.07, "hole_barrier_eV": 1.19, "work_of_separation_J_per_m2": 5.23, "shortest_distance_across_A": 1.96, "interface_dipole_eV": -1.41}, "standard_errors": {"work_of_separation_J_per_m2": 0.08, "electron_barrier_eV": 0.03, "hole_barrier_eV": 0.03, "interface_dipole_eV": 0.4, "shortest_distance_across_A": 0.05}, "definitions": {"electron_barrier_eV": "The substrate's conduction edge less the Fermi level.", "hole_barrier_eV": "The Fermi level less the substrate's valence edge.", "work_of_separation_J_per_m2": "The energy to part the interface into two relaxed slabs, with the film still strained.", "shortest_distance_across_A": "The shortest distance between an atom of the substrate and one of the film.", "interface_dipole_eV": "How far joining raises the film's levels against the substrate's, from where a common vacuum level puts them.", "standard_errors": "Rough allowances for tied endings, a field in a slab, charge in r²SCAN's bands or a semimetal's gap on the k-mesh. They aren't statistical, and leave out the method's own error."}, "search": ["the learned potential PET-MAD, with D3's dispersion, relaxed 56 placings of 6 pairs of endings, and has a work of separation of 5.27 J/m² for this one", "NdRhO₃ ends, before relaxing and in one cell of its face, in O, O at 0.6 Å, NdO at 1.4 Å, Rh₂O at 1.8 Å (the cut goes through a plane of O₂, and leaves it partly filled, with O)", "ZrW₂ ends, before relaxing and in one cell of its face, in W₂, Zr₂W₂ at 1.3 Å, W₂ at 2.7 Å", "the potential has no spin, and was given La in place of Nd"], "other_endings": ["in the same DFT with NdRhO₃ ending in O₂, NdO at 0.8 Å, Rh₂O at 1.2 Å, Nd at 1.6 Å, which ranks 0.01 J/m² behind: electron barrier 1.01 eV, hole barrier 1.25 eV, dipole −0.62 eV and work of separation 5.08 J/m², with a bare ionisation energy of 5.63 eV for NdRhO₃ and W–O nearest across (its joined cell's furthest atom, of O, moved 2.04 Å; less sure, for states deep in a bare slab's gap, a rearranged joined cell and the start of a reaction or of mixing)", "in the same DFT with NdRhO₃ ending in O₂, NdO at 0.8 Å, Rh₂O at 1.2 Å, Nd at 1.6 Å and ZrW₂ ending in Zr₂W₂, W₂ at 1.3 Å, Zr₂W₂ at 2.7 Å, which ranks 0.18 J/m² behind: electron barrier 1.18 eV, hole barrier 1.08 eV, dipole −0.55 eV and work of separation 4.87 J/m², with a bare ionisation energy of 5.63 eV for NdRhO₃, a bare work function of 4.00 eV for ZrW₂ and Zr–O nearest across (its joined cell's furthest atom, of Rh, moved 1.92 Å; less sure, for a field in a slab, states deep in a bare slab's gap, a rearranged joined cell and the start of a reaction or of mixing)", "another pair of endings ties with the first, in this ranking or in the potential's alone, so its values could have come first"], "bonding": "shortest distance across 1.96 Å (W–O, the film's atom first); contacts within 1.17 times their covalent radii and 0.7 Å of both atoms' shortest: W–O 14.5 per nm² at 1.96–2.19 Å, Zr–O 7.2 per nm² at 2.11–2.33 Å, W–Rh 9.6 per nm² at 2.51–2.71 Å, Zr–Rh 2.4 per nm² at 2.77 Å", "structure": {"cell_A": [[5.342, 0.0, 0.0], [0.0, 7.769, 0.0], [0.0, 0.0, 50.4]], "symbols": "O O Nd O Rh Rh O Nd O O O O Nd O Rh Rh O Nd O O O O Nd O Rh Rh O Nd O O O O Nd O Rh Rh O Nd O O O O Nd O Rh Rh O Nd O O O O Nd O Rh Rh O Nd O O O O Nd O Rh Rh O Nd O O O O Nd O Rh Rh O Nd O O Zr Zr W W W W Zr Zr W W W W Zr Zr W W W W Zr Zr W W W W Zr Zr W W W W", "substrate_atoms": 80, "positions_from_the_learned_potential_A": [[0.74, 3.73, 7.21], [4.4, 0.1, 7.24], [5.32, 5.81, 7.89], [2.44, 1.86, 7.99], [2.79, 7.74, 8.38], [2.33, 3.69, 8.46], [3.0, 5.69, 8.36], [5.21, 1.9, 8.46], [1.0, 4.47, 9.67], [0.98, 7.43, 9.43], [3.76, 3.41, 10.01], [3.64, 0.3, 10.18], [2.58, 5.85, 10.84], [0.56, 1.94, 10.89], [0.03, 0.01, 11.22], [0.01, 3.85, 11.27], [4.81, 5.81, 11.44], [2.8, 1.96, 11.66], [1.68, 4.29, 12.43], [1.68, 7.36, 12.43], [4.36, 3.48, 13.06], [4.36, 0.41, 13.06], [0.13, 5.83, 13.76], [2.08, 1.94, 14.01], [2.67, 0.0, 14.2], [2.67, 3.88, 14.2], [3.26, 5.83, 14.4], [5.21, 1.94, 14.65], [0.99, 4.29, 15.34], [0.99, 7.36, 15.34], [3.66, 3.48, 15.97], [3.66, 0.41, 15.97], [2.54, 5.83, 16.67], [0.59, 1.94, 16.92], [0.0, 0.0, 17.11], [0.0, 3.88, 17.11], [4.76, 5.83, 17.31], [2.81, 1.94, 17.56], [1.68, 4.29, 18.26], [1.68, 7.36, 18.26], [4.36, 3.48, 18.88], [4.36, 0.41, 18.88], [0.13, 5.83, 19.58], [2.08, 1.94, 19.83], [2.67, 0.0, 20.02], [2.67, 3.88, 20.02], [3.26, 5.83, 20.22], [5.21, 1.94, 20.47], [0.99, 4.29, 21.17], [0.99, 7.36, 21.17], [3.66, 3.48, 21.79], [3.66, 0.41, 21.79], [2.54, 5.83, 22.49], [0.59, 1.94, 22.74], [0.0, 0.0, 22.94], [0.0, 3.88, 22.94], [4.76, 5.83, 23.13], [2.81, 1.94, 23.38], [1.68, 4.29, 24.08], [1.68, 7.36, 24.08], [4.38, 3.46, 24.75], [4.37, 0.43, 24.75], [0.1, 5.81, 25.43], [2.02, 1.95, 25.78], [2.62, 0.02, 25.87], [2.62, 3.87, 25.85], [3.19, 5.84, 26.01], [5.14, 1.94, 26.48], [1.03, 4.17, 27.05], [0.99, 7.44, 27.01], [3.57, 3.6, 27.63], [3.51, 0.4, 27.77], [2.35, 5.84, 28.17], [0.19, 1.8, 29.42], [4.72, 7.73, 29.76], [0.62, 5.53, 30.72], [3.97, 5.82, 29.99], [2.68, 2.14, 29.05], [1.85, 0.72, 31.31], [3.8, 3.02, 31.18], [0.37, 7.34, 43.16], [3.04, 1.62, 43.16], [4.38, 4.48, 43.19], [1.71, 4.48, 43.19], [3.04, 6.43, 42.08], [0.38, 2.53, 42.07], [3.04, 3.53, 40.68], [0.37, 5.43, 40.69], [1.71, 0.6, 40.71], [4.38, 0.59, 40.71], [0.37, 2.53, 39.32], [3.04, 6.43, 39.32], [0.37, 7.4, 38.0], [3.04, 1.57, 38.0], [4.38, 4.48, 38.0], [1.7, 4.48, 38.0], [3.04, 6.42, 36.67], [0.37, 2.54, 36.67], [3.04, 3.53, 35.34], [0.37, 5.45, 35.31], [1.71, 0.57, 35.34], [4.37, 0.58, 35.35], [0.36, 2.51, 34.04], [3.04, 6.41, 33.92], [0.29, 7.43, 32.68], [3.04, 1.64, 32.79], [4.35, 4.41, 32.66], [1.68, 4.44, 32.67], [2.88, 6.73, 31.32], [0.26, 2.21, 31.37]], "relaxed_positions_A": [[0.74, 3.73, 7.21], [4.4, 0.1, 7.24], [5.32, 5.81, 7.89], [2.44, 1.86, 7.99], [2.79, 7.74, 8.38], [2.33, 3.69, 8.46], [3.0, 5.69, 8.36], [5.21, 1.9, 8.46], [1.0, 4.47, 9.67], [0.98, 7.43, 9.43], [3.76, 3.41, 10.01], [3.64, 0.3, 10.18], [2.58, 5.85, 10.84], [0.56, 1.94, 10.89], [0.03, 0.01, 11.22], [0.01, 3.85, 11.27], [4.81, 5.81, 11.44], [2.8, 1.96, 11.66], [1.68, 4.29, 12.43], [1.68, 7.36, 12.43], [4.36, 3.48, 13.06], [4.36, 0.41, 13.06], [0.13, 5.83, 13.76], [2.08, 1.94, 14.01], [2.67, 0.0, 14.2], [2.67, 3.88, 14.2], [3.26, 5.83, 14.4], [5.21, 1.94, 14.65], [0.99, 4.29, 15.34], [0.99, 7.36, 15.34], [3.66, 3.48, 15.97], [3.66, 0.41, 15.97], [2.54, 5.83, 16.67], [0.59, 1.94, 16.92], [0.0, 0.0, 17.11], [0.0, 3.88, 17.11], [4.76, 5.83, 17.31], [2.81, 1.94, 17.56], [1.68, 4.29, 18.26], [1.68, 7.36, 18.26], [4.36, 3.48, 18.88], [4.36, 0.41, 18.88], [0.13, 5.83, 19.58], [2.08, 1.94, 19.83], [2.67, 0.0, 20.02], [2.67, 3.88, 20.02], [3.26, 5.83, 20.22], [5.21, 1.94, 20.47], [0.99, 4.29, 21.17], [0.99, 7.36, 21.17], [3.66, 3.48, 21.79], [3.66, 0.41, 21.79], [2.54, 5.83, 22.49], [0.59, 1.94, 22.74], [0.0, 0.0, 22.94], [0.0, 3.88, 22.94], [4.76, 5.83, 23.13], [2.81, 1.94, 23.38], [1.68, 4.29, 24.08], [1.68, 7.36, 24.08], [4.37, 3.44, 24.73], [4.36, 0.46, 24.73], [0.15, 5.81, 25.39], [2.01, 1.95, 25.75], [2.63, 0.02, 25.84], [2.64, 3.87, 25.82], [3.25, 5.83, 25.95], [5.14, 1.96, 26.45], [1.02, 4.18, 27.01], [0.98, 7.41, 26.99], [3.59, 3.59, 27.59], [3.55, 0.43, 27.68], [2.39, 5.79, 28.05], [0.23, 1.78, 29.26], [4.74, 7.71, 29.61], [0.57, 5.51, 30.54], [3.98, 5.81, 29.82], [2.65, 2.11, 28.94], [1.87, 0.69, 31.15], [3.81, 3.01, 31.01], [0.4, 7.31, 43.02], [3.08, 1.59, 43.02], [4.42, 4.45, 43.05], [1.74, 4.45, 43.05], [3.08, 6.4, 41.94], [0.41, 2.5, 41.93], [3.07, 3.5, 40.54], [0.4, 5.4, 40.54], [1.74, 0.57, 40.57], [4.41, 0.56, 40.57], [0.4, 2.5, 39.18], [3.07, 6.4, 39.18], [0.4, 7.37, 37.86], [3.07, 1.54, 37.86], [4.41, 4.45, 37.86], [1.73, 4.45, 37.86], [3.07, 6.39, 36.53], [0.4, 2.51, 36.53], [3.07, 3.51, 35.18], [0.4, 5.41, 35.16], [1.74, 0.55, 35.21], [4.41, 0.56, 35.21], [0.42, 2.5, 33.87], [3.07, 6.39, 33.79], [0.34, 7.39, 32.55], [3.09, 1.62, 32.61], [4.42, 4.39, 32.49], [1.73, 4.42, 32.48], [2.86, 6.68, 31.17], [0.29, 2.2, 31.2]], "largest_force_eV_per_A": 0.06}, "notes_on_the_results": {"warnings": ["NdRhO₃'s bare levels, and so the dipole, are those of its partly filled plane, and may be far from a real surface's. So may the line-up, where the crystals hardly bond.", "The joined cell has rearranged, moving an atom of Rh in NdRhO₃ by 2.5 Å, and another search could end elsewhere.", "The crystals have begun to react or mix, and the values include that. These atoms have lost at least half of their shortest bonds to their own crystal, and are bonded to the other: 1 Rh of NdRhO₃ (from O to W), 1 O of NdRhO₃ (from Nd to W) and 1 O of NdRhO₃ (from Rh to W).", "Alone, the slab of NdRhO₃ has rearranged, moving an atom of O by 1.3 Å. Its bare levels are that slab's, and the work is measured against it."]}, "run_times": ["structure search with the learned potential PET-MAD and D3 (110 atoms): 451 s on 16 vCPUs (AMD EPYC).", "r²SCAN+rVV10 potentials and edges of a bulk crystal in our DFT code (20 atoms): 7 s on 16 vCPUs (AMD EPYC).", "HSE06 band edges of a bulk crystal in our DFT code (20 atoms): 101 s on 60 vCPUs (Intel Xeon).", "r²SCAN+rVV10 relaxation of a slab in our DFT code, 7 runs (30 to 110 atoms): 60 to 1,013 s each on 16 vCPUs (Intel Xeon).", "r²SCAN+rVV10 single point of a slab in our DFT code, 7 runs (30 to 110 atoms): 29 to 543 s each on 16 vCPUs (Intel Xeon)."]}